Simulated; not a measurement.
{"series": "Wet etching by HF with H₃O⁺, with 3 further water molecules: M(OH)₃–OSi(OH)₃", "what_changes": "the element M", "about": "These values are gathered from the members' own records, and the series may have further members that aren't given here. A pair of members is compared in the methods that have both. The methods disagree on it if two put it in opposite orders, each by more than any stated margin, and it's otherwise too close to tell if one is within that margin. Signs are counted likewise. A percentage is null where the mean size is within the margin. Agreement between methods doesn't show that they're right.", "quantities": [{"quantity": "the free-energy barrier at 25 °C, in kJ/mol, as the largest rise from the separate reactants, their complex or an intermediate", "methods_and_checks": ["Each cluster is a free molecule, whose name gives the bond that breaks after a dash, or as atoms 1 and 2 of its SMILES, and one step's rate isn't a film's etch rate. The functionals' values are def2-TZVPD single points by PySCF 2.15.1, in SMD water unless another continuum is named, on B3LYP-D4's structures, which a learned potential proposed, and with B3LYP-D4's vibrations. Any CCSD(T) is Psi4 1.11's DLPNO, with MP2's correction to the basis limit and ωB97M-V's solvation. The separate reactants are the cluster alone, and the etchant with its waters, each at 1 mol/L but for water, which is pure. Every method's barrier is along the path whose top is the lowest found by ωB97M-V, though it may start from a minimum beside that path, and every method's highest free energy is on that same path, which needn't be the lowest by the other methods. These calculations missed their check against measurements. ωB97M-V's barriers are 13 kJ/mol (17%) off on average for molecules in water, and order 49 of 53 clearly different pairs rightly, but its differences are about as far off as the measured ones are large. Against films' etch rates it's 27 kJ/mol (30%) off for Si, Ge and their compounds, and 44 (54%) too low for metals' oxides. It orders only 24 of 35 clear pairs of films rightly, and wrongly makes nitride faster than silica in dilute HF, and Ge slower than Si in H₂O₂.", "The etchant's parts start together, and the cost of bringing them together from a dilute bath is left out.", {"for": ["Sn(OH)₃–OSi(OH)₃", "Ti(OH)₃–OSi(OH)₃", "Zr(OH)₃–OSi(OH)₃", "Hf(OH)₃–OSi(OH)₃"], "about": "A metal starts with at most four neighbours here, fewer than it has in many solids, and so may react far more easily than its film. Its levels include its uptake of water, which is taken to be fast, so they aren't like for like with a nonmetal's. It can take up only the case's own few waters, which it shares with any second metal, so it may still have too few."}], "members": [{"member": "Si(OH)₃–OSi(OH)₃", "note": "Associative. Its zero leaves out the coming together of HF and H₃O⁺ from a dilute bath, whose free energy is +21 kJ/mol by ωB97M-V at 1 mol/L, from three waters round each.", "ωB97M-V": 58.0, "PBE0-D3(BJ)": 58.3, "r²SCAN-D4": 52.3, "LC-ωPBE-D3(BJ)": 63.3, "CCSD(T)": 66.4, "ωB97M-V in C-PCM": 54.9}, {"member": "Ge(OH)₃–OSi(OH)₃", "note": "Associative. Its zero leaves out the coming together of HF and H₃O⁺ from a dilute bath, whose free energy is +21 kJ/mol by ωB97M-V at 1 mol/L, from three waters round each.", "ωB97M-V": 30.8, "PBE0-D3(BJ)": 32.0, "r²SCAN-D4": 26.1, "LC-ωPBE-D3(BJ)": 37.0, "ωB97M-V in C-PCM": 31.8}, {"member": "Sn(OH)₃–OSi(OH)₃", "note": "Binding first. Its zero leaves out the coming together of HF and H₃O⁺ from a dilute bath, whose free energy is +21 kJ/mol by ωB97M-V at 1 mol/L, from three waters round each.", "ωB97M-V": 61.7, "PBE0-D3(BJ)": 69.1, "r²SCAN-D4": 63.3, "LC-ωPBE-D3(BJ)": 69.9, "ωB97M-V in C-PCM": 63.0}, {"member": "Ti(OH)₃–OSi(OH)₃", "note": "Binding first. Its zero leaves out the coming together of HF and H₃O⁺ from a dilute bath, whose free energy is +21 kJ/mol by ωB97M-V at 1 mol/L, from three waters round each. Its record lists a doubt.", "ωB97M-V": 38.1, "PBE0-D3(BJ)": 35.8, "r²SCAN-D4": 44.4, "LC-ωPBE-D3(BJ)": 30.5, "ωB97M-V in C-PCM": 48.3}, {"member": "Zr(OH)₃–OSi(OH)₃", "note": "Binding first. Its zero leaves out the coming together of HF and H₃O⁺ from a dilute bath, whose free energy is +21 kJ/mol by ωB97M-V at 1 mol/L, from three waters round each.", "ωB97M-V": 56.2, "PBE0-D3(BJ)": 59.1, "r²SCAN-D4": 52.5, "LC-ωPBE-D3(BJ)": 58.6, "ωB97M-V in C-PCM": 64.5}, {"member": "Hf(OH)₃–OSi(OH)₃", "note": "Binding first. Its zero leaves out the coming together of HF and H₃O⁺ from a dilute bath, whose free energy is +21 kJ/mol by ωB97M-V at 1 mol/L, from three waters round each.", "ωB97M-V": 62.6, "PBE0-D3(BJ)": 67.0, "r²SCAN-D4": 60.1, "LC-ωPBE-D3(BJ)": 65.5, "ωB97M-V in C-PCM": 76.8}], "agreement": {"margin": 4.0, "all methods": {"on_each_member's_sign": {"agree": 6, "disagree": 0}, "on_each_pair's_order": {"agree": 9, "disagree": 3, "too_close_to_tell": 3}}, "PBE0-D3(BJ) against ωB97M-V": {"on_each_member's_sign": {"agree": 6, "disagree": 0}, "on_each_pair's_order": {"agree": 11, "disagree": 0, "too_close_to_tell": 4}, "mean_difference": 2.32, "mean_absolute_difference_as_percent_of_the_mean_size": 6.0, "mean_absolute_difference_in_changes_between_members_as_percent_of_their_mean_size": 27.0}, "r²SCAN-D4 against ωB97M-V": {"on_each_member's_sign": {"agree": 6, "disagree": 0}, "on_each_pair's_order": {"agree": 12, "disagree": 0, "too_close_to_tell": 3}, "mean_difference": -1.45, "mean_absolute_difference_as_percent_of_the_mean_size": 8.0, "mean_absolute_difference_in_changes_between_members_as_percent_of_their_mean_size": 34.6}, "LC-ωPBE-D3(BJ) against ωB97M-V": {"on_each_member's_sign": {"agree": 6, "disagree": 0}, "on_each_pair's_order": {"agree": 10, "disagree": 1, "too_close_to_tell": 4}, "mean_difference": 2.9, "mean_absolute_difference_as_percent_of_the_mean_size": 10.6, "mean_absolute_difference_in_changes_between_members_as_percent_of_their_mean_size": 40.1}, "ωB97M-V in C-PCM against ωB97M-V": {"on_each_member's_sign": {"agree": 6, "disagree": 0}, "on_each_pair's_order": {"agree": 11, "disagree": 0, "too_close_to_tell": 4}, "mean_difference": 5.32, "mean_absolute_difference_as_percent_of_the_mean_size": 12.4, "mean_absolute_difference_in_changes_between_members_as_percent_of_their_mean_size": 52.3}}}, {"quantity": "the path's highest free energy above the separate reactants at 25 °C, in kJ/mol", "methods_and_checks": ["Each cluster is a free molecule, whose name gives the bond that breaks after a dash, or as atoms 1 and 2 of its SMILES, and one step's rate isn't a film's etch rate. The functionals' values are def2-TZVPD single points by PySCF 2.15.1, in SMD water unless another continuum is named, on B3LYP-D4's structures, which a learned potential proposed, and with B3LYP-D4's vibrations. Any CCSD(T) is Psi4 1.11's DLPNO, with MP2's correction to the basis limit and ωB97M-V's solvation. The separate reactants are the cluster alone, and the etchant with its waters, each at 1 mol/L but for water, which is pure. Every method's barrier is along the path whose top is the lowest found by ωB97M-V, though it may start from a minimum beside that path, and every method's highest free energy is on that same path, which needn't be the lowest by the other methods. These calculations missed their check against measurements. ωB97M-V's barriers are 13 kJ/mol (17%) off on average for molecules in water, and order 49 of 53 clearly different pairs rightly, but its differences are about as far off as the measured ones are large. Against films' etch rates it's 27 kJ/mol (30%) off for Si, Ge and their compounds, and 44 (54%) too low for metals' oxides. It orders only 24 of 35 clear pairs of films rightly, and wrongly makes nitride faster than silica in dilute HF, and Ge slower than Si in H₂O₂.", "The etchant's parts start together, and the cost of bringing them together from a dilute bath is left out.", {"for": ["Sn(OH)₃–OSi(OH)₃", "Ti(OH)₃–OSi(OH)₃", "Zr(OH)₃–OSi(OH)₃", "Hf(OH)₃–OSi(OH)₃"], "about": "A metal starts with at most four neighbours here, fewer than it has in many solids, and so may react far more easily than its film. Its levels include its uptake of water, which is taken to be fast, so they aren't like for like with a nonmetal's. It can take up only the case's own few waters, which it shares with any second metal, so it may still have too few."}], "members": [{"member": "Si(OH)₃–OSi(OH)₃", "ωB97M-V": 58.0, "PBE0-D3(BJ)": 58.3, "r²SCAN-D4": 52.3, "LC-ωPBE-D3(BJ)": 63.3, "CCSD(T)": 66.4, "ωB97M-V in C-PCM": 54.9}, {"member": "Ge(OH)₃–OSi(OH)₃", "ωB97M-V": 30.8, "PBE0-D3(BJ)": 32.0, "r²SCAN-D4": 24.9, "LC-ωPBE-D3(BJ)": 37.0, "ωB97M-V in C-PCM": 31.8}, {"member": "Sn(OH)₃–OSi(OH)₃", "ωB97M-V": -23.8, "PBE0-D3(BJ)": -2.9, "r²SCAN-D4": -23.0, "LC-ωPBE-D3(BJ)": -10.3, "ωB97M-V in C-PCM": -30.3}, {"member": "Ti(OH)₃–OSi(OH)₃", "ωB97M-V": -14.8, "PBE0-D3(BJ)": -1.1, "r²SCAN-D4": -14.0, "LC-ωPBE-D3(BJ)": -4.6, "ωB97M-V in C-PCM": -24.9}, {"member": "Zr(OH)₃–OSi(OH)₃", "ωB97M-V": -51.2, "PBE0-D3(BJ)": -29.0, "r²SCAN-D4": -44.5, "LC-ωPBE-D3(BJ)": -40.0, "ωB97M-V in C-PCM": -61.6}, {"member": "Hf(OH)₃–OSi(OH)₃", "ωB97M-V": -63.9, "PBE0-D3(BJ)": -40.7, "r²SCAN-D4": -56.1, "LC-ωPBE-D3(BJ)": -52.3, "ωB97M-V in C-PCM": -74.1}], "agreement": {"margin": 4.0, "all methods": {"on_each_member's_sign": {"agree": 4, "disagree": 0, "too_close_to_tell": 2}, "on_each_pair's_order": {"agree": 14, "disagree": 0, "too_close_to_tell": 1}}, "PBE0-D3(BJ) against ωB97M-V": {"on_each_member's_sign": {"agree": 4, "disagree": 0, "too_close_to_tell": 2}, "on_each_pair's_order": {"agree": 14, "disagree": 0, "too_close_to_tell": 1}, "mean_difference": 13.6, "mean_absolute_difference_as_percent_of_the_mean_size": 33.6, "mean_absolute_difference_in_changes_between_members_as_percent_of_their_mean_size": 21.4}, "r²SCAN-D4 against ωB97M-V": {"on_each_member's_sign": {"agree": 6, "disagree": 0}, "on_each_pair's_order": {"agree": 15, "disagree": 0}, "mean_difference": 0.75, "mean_absolute_difference_as_percent_of_the_mean_size": 11.4, "mean_absolute_difference_in_changes_between_members_as_percent_of_their_mean_size": 12.2}, "LC-ωPBE-D3(BJ) against ωB97M-V": {"on_each_member's_sign": {"agree": 6, "disagree": 0}, "on_each_pair's_order": {"agree": 15, "disagree": 0}, "mean_difference": 9.67, "mean_absolute_difference_as_percent_of_the_mean_size": 23.9, "mean_absolute_difference_in_changes_between_members_as_percent_of_their_mean_size": 6.7}, "ωB97M-V in C-PCM against ωB97M-V": {"on_each_member's_sign": {"agree": 6, "disagree": 0}, "on_each_pair's_order": {"agree": 15, "disagree": 0}, "mean_difference": -6.55, "mean_absolute_difference_as_percent_of_the_mean_size": 17.0, "mean_absolute_difference_in_changes_between_members_as_percent_of_their_mean_size": 9.5}}}]}